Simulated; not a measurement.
{"formula": "BaAuGe2", "space_group": "Cmcm", "property": "Bader charges", "method": {"name": "r²SCAN, with Bader's analysis of the density", "program": "our DFT code", "known_error": "In our tests on over 100 crystals, our DFT code's and VASP's mean charges of an element differed by 0.01 e in the median, and by about 0.3 e at most, in perchlorates, where our DFT code's match a calculation with all the electrons."}, "notes": ["A Bader charge is not an oxidation state: in a salt it's usually smaller, and in an alloy it also counts how the atoms share the space.", "Our own script averages the atoms' charges, and gives any maximum of the density on a bond between two like atoms of a non-metal or metalloid to those atoms.", "Electrons between the atoms, as in an electride, count as an atom's unless the density has a maximum there.", "The values leave out spin–orbit coupling."], "caution": "The crystal's structure or ground state is in some doubt; see the notes after the results.", "values": {"mean_charges_e": {"Ba": 1.34, "Au": -0.78, "Ge": -0.28}, "mean_basin_volumes_Å3": {"Ba": 27.6, "Au": 28.5, "Ge": 24.6}}, "structure": {"cell": {"a": 4.394, "b": 12.763, "c": 7.514}, "sites": [["Ba", "4c", 0, 0.1614, 0.25], ["Au", "4c", 0, 0.8955, 0.25], ["Ge", "8f", 0, 0.41, 0.069]], "relaxed_in": "r²SCAN", "starting_structure": "a guess, made by putting other elements into another crystal's structure, and relaxing or resizing it with learned potentials"}, "ground_state": {"method": "r²SCAN", "program": "our DFT code", "energy_above_hull_meV_per_atom": 9, "magnetic_order": "none"}, "notes_on_the_results": {"notes": ["The remaining notes are on the crystal's structure and ground state.", "Learned potentials relaxed some other structures of this formula and put them higher, and DFT didn't calculate them, so one may still be lower."]}, "run_times": {"this_property": ["Our DFT code, r²SCAN single point with Bader charges (8 atoms, 432 k-points): 60 s on 4 vCPUs (Intel Xeon)."]}}